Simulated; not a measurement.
{"property": "local vibrational modes of a defect", "host": "α-Al₂O₃", "formula": "Al2O3", "defect": "Ge on a site of Al paired with Si on a site of Al", "symbol": "Ge_Al–Si_Al", "charge": "-2", "space_group_of_the_host": "R-3c", "series": ["Local modes of Si on a site of Al paired with another defect, in α-Al₂O₃", "Local modes of Ge_Al–Si_Al in α-Al₂O₃, by charge", "Local modes of Ge_Al–Si_Al(-2) across hosts"], "method": "Every value is calculated by DFT, and not measured, in the plane-wave PAW program VASP 6.6.1, and is in the meta-GGA r²SCAN unless it's under another method's name. The cell has 80 sites, on the lattice of r²SCAN in our DFT code, with one mean-value k-point, a cutoff of 500 eV and the PAW files Al, Ge_d, O_GW_new and Si. Its charge has a uniform background, and its forces no correction for that. Each run began with a rough one in PBEsol, from neutral atoms, whose mismatch in charge can set off a BRMIX warning there. The form and spin that it starts from were the lowest at this charge in HSE06, in a search of many sites, shapes and spins in our DFT code, on an earlier build, in which this charge is stable for some Fermi levels. That leaves out states whose carrier spreads into the host's bands. Such a search misses a lower form in about 4% of cases. r²SCAN relaxed that start, and moved the light atom (Si#1) by ±0.02 Å along three axes. The other force constants began as the perfect supercell's in r²SCAN, with guessed springs for new bonds. Those that a local mode needs were then calculated, by further moves along it, until at least 95% of it lay along calculated moves. That analysis is by our own code. To compare methods, the screened hybrid HSE06 and the GGAs PBEsol and RPBE were each set to relax the defect in that cell, and to move it there along the highest of those modes, up to three (only the highest of a degenerate set), allowing for a small change in their shape. All keep that one lattice. Each method's own would change its values. There is no dispersion term, spin–orbit coupling, temperature or zero-point expansion of the lattice.", "lab_check": "For modes of heavier atoms, r²SCAN passed a check against 45 measured lines in semiconductors, with none in an oxide. It found no mode for one. Its harmonic values of the rest were 2.0% off on average and 9% at worst, and its changes between defects in one host were 8% off, with the right sign in 269 of the 270 that were over 3%. HSE06 was about 2% off, and PBEsol and RPBE 3 to 4% too low. Over both H and heavier atoms, 45 isotope shifts were 4.6% off. Most of the measured lines were read in abstracts, reviews and tables, and no mode in a gap of the host's bands was among them.", "known_error": "In 95 defects in oxides, nitrides and other crystals with wide gaps, a cell of about twice this size changed local modes by 0.5% on average and 2.6% at most, but for one that relaxed otherwise. A 2×2×2 k-mesh changed those of about 120 defects by 0.2% on average and 3% at most. Harder PAW files at 950 eV changed 115 defects' modes by 0.5% on average and 7% at most. Moving every atom changed three defects' by at most 0.2%. A mode near a band's edge can count as local in one cell and not in another, and one can be missed if it's weakly localised, above all in a gap, or if it lies mostly on a displaced neighbour. Under 1,000 cm⁻¹ HSE06's values, which come from its forces, are now and then rough. ", "definitions": "A local mode here lies outside the perfect crystal's phonon bands (over 1% above their top, or in a gap and 2.5% clear of them), and has at least 30% of its kinetic energy on the light atoms and their neighbours. The defect's other atoms may have modes of their own, which are given apart, and only where they were calculated and lie over 2% above the bands. The point group is that of the atoms within about 3 Å of the defect, to 0.05 Å. Modes that it makes degenerate are given as one, at their mean, since the cell's shape and its k-points can split them, and can lower the point group too. Wavenumbers are harmonic unless they're called anharmonic, and are for each element's commonest isotope. Whether a mode shows in infrared absorption or Raman scattering isn't calculated. A light atom's force constants and own wavenumbers are with every other atom held, along its three principal axes, and aren't lines of a spectrum. Its quartiles are those of the wavenumbers among which its kinetic energy along that axis is shared once all atoms move. Inside the host's bands these are rough, since they rest mostly on the perfect crystal's force constants, and are no sharp lines. A small v is a vacancy.", "structure_in_r²SCAN": {"shape": "One Si lies between the sites, with 3 O at 1.63 Å and 1 Ge at 2.20 Å. One Ge lies between the sites, with 3 O at 2.00 Å, 1 Si at 2.20 Å and 1 Al at 2.58 Å. A 6-fold site of Al is empty, 1.58 Å from the Si and 3.78 Å from the Ge. A 6-fold site of Al is empty, 1.07 Å from the Si and 1.13 Å from the Ge. The two empty sites are 2.65 Å apart. Those two atoms are 2.20 Å apart.", "point_group": "C3", "atoms_Å": {"Si#1": "0.000 0.000 0.000", "O#2": "0.726 -1.417 0.354", "O#3": "-1.591 0.078 0.351", "O#4": "0.863 1.339 0.353", "Ge#5": "0.000 -0.001 -2.200"}, "largest_force_left_eV/Å": 0.003}, "electrons_in_r²SCAN": {"net_spin_μB": 0, "least_gap_within_one_spin_at_the_k_point_eV": 4.2, "energies_of_other_net_spins_above_it_unrelaxed_eV": {"2 μB": 3.73}}, "top_of_the_host's_phonon_bands_in_r²SCAN": "877 cm⁻¹, from the force constants of a perfect cell of 190 sites. Those lack the long-range field of the longest longitudinal optical waves, which may lie higher, or in a gap. Without that field a gap among the optical bands can also close, and a mode in it then isn't listed.", "local_modes": [{"r²SCAN_wavenumber_cm⁻¹": 986, "degeneracy": 2, "split_in_this_cell_into_cm⁻¹": [986, 985], "lies": "12% above the host's phonon bands", "shares_of_its_kinetic_energy": {"Si#1": 0.36, "O#2": 0.18, "O#3": 0.18, "O#4": 0.18}, "isotopes_in_r²SCAN": [{"change": "³⁰Si in place of ²⁸Si at Si#1", "wavenumber_cm⁻¹": 974, "shift_cm⁻¹": -11.9}], "by_method_cm⁻¹": {"r²SCAN": 986, "HSE06": 993, "PBEsol": 960, "RPBE": 969}, "methods'_range_as_%_of_their_mean": 3.3}, {"r²SCAN_wavenumber_cm⁻¹": 908, "degeneracy": 1, "lies": "4% above the host's phonon bands, but so near them that the longest longitudinal optical waves, which the cell lacks, may reach it", "shares_of_its_kinetic_energy": {"O#4": 0.22, "O#3": 0.21, "O#2": 0.21, "Si#1": 0.11}, "moves_for_a_longest_of_1": {"Si#1": "0.00 -0.01 -0.55", "O#2": "0.53 -0.72 0.39", "O#3": "-0.90 -0.10 0.40", "O#4": "0.36 0.84 0.40", "Ge#5": "0.00 0.00 0.06"}, "changes_of_bonds_with_those_moves": {"Si#1–O#2": 1.06, "Si#1–O#3": 1.08, "Si#1–O#4": 1.1, "Si#1–Ge#5": -0.61}, "isotopes_in_r²SCAN": [{"change": "³⁰Si in place of ²⁸Si at Si#1", "wavenumber_cm⁻¹": 905, "shift_cm⁻¹": -3.3}], "by_method_cm⁻¹": {"r²SCAN": 908, "HSE06": 914, "PBEsol": 882, "RPBE": 892}, "methods'_range_as_%_of_their_mean": 3.6}], "light_atoms_in_r²SCAN": [{"atom": "Si#1", "neighbours_Å": {"O#2": 1.631, "O#3": 1.632, "O#4": 1.632, "Ge#5": 2.2}, "principal_axes": [{"axis": "0.32 -0.95 0.00", "force_constant_eV/Å²": 48.2, "own_wavenumber_cm⁻¹": 684, "quartiles_cm⁻¹": [310, 530, 990]}, {"axis": "-0.95 -0.32 0.00", "force_constant_eV/Å²": 48.1, "own_wavenumber_cm⁻¹": 684, "quartiles_cm⁻¹": [310, 530, 990]}, {"axis": "0.00 0.00 1.00", "force_constant_eV/Å²": 32.0, "own_wavenumber_cm⁻¹": 558, "quartiles_cm⁻¹": [360, 540, 580]}]}], "bonds_by_method_Å": {"mean from Si#1 to O#2, O#3 and O#4": {"r²SCAN": 1.631, "HSE06": 1.629, "PBEsol": 1.641, "RPBE": 1.64}}, "host_crystal": {"primitive_cell_Å": ["-4.7596 0.0000 0.0000", "2.3798 -4.1219 0.0000", "-2.3798 1.3740 4.3321"], "supercell_matrices": {"80 sites": [[-2, -2, 0], [-2, 0, 0], [0, 0, -2]]}}, "run_times": ["r²SCAN relaxation, force constants and local modes, in VASP, in the small cell (80 atoms): 1,715 s on 16 vCPUs (AMD EPYC).", "HSE06 relaxation and displacements, in VASP, in the small cell (80 atoms): 1,162 s on 16 vCPUs (Intel Xeon).", "PBEsol relaxation and displacements, in VASP, in the small cell (80 atoms): 316 s on 16 vCPUs (AMD EPYC).", "RPBE relaxation and displacements, in VASP, in the small cell (80 atoms): 337 s on 16 vCPUs (Intel Xeon).", "r²SCAN single point at another spin, in VASP, in the small cell (80 atoms): 116 s on 16 vCPUs (Intel Xeon)."]}